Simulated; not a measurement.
{"property": "local vibrational modes of a defect", "host": "4H-SiC", "formula": "SiC", "defect": "F on a site of C paired with Ga on a site of Si", "symbol": "F_C–Ga_Si", "charge": "+2", "space_group_of_the_host": "P6_3mc", "series": ["Local modes of F on a site of C paired with another defect, in 4H-SiC", "Local modes of F_C–Ga_Si in 4H-SiC, by charge", "Local modes of F_C–Ga_Si(+2) across hosts"], "method": "Every value is calculated by DFT, and not measured, in the plane-wave PAW program VASP 6.6.1, and is in the meta-GGA r²SCAN unless it's under another method's name. The cell has 96 sites, on the lattice of r²SCAN in our DFT code, with one mean-value k-point, a cutoff of 500 eV and the PAW files C_GW_new, F_GW_new, Ga_d_GW and Si. Its charge has a uniform background, and its forces no correction for that. Each run began with a rough one in PBEsol, from neutral atoms, whose mismatch in charge can set off a BRMIX warning there. The form and spin that it starts from were the lowest at this charge in HSE06, in a search of many sites, shapes and spins in our DFT code, on an earlier build, in which this charge is stable for some Fermi levels. That leaves out states whose carrier spreads into the host's bands. Such a search misses a lower form in about 4% of cases. r²SCAN relaxed that start, and moved the light atom (F#1) by ±0.02 Å along three axes. The other force constants began as the perfect supercell's in r²SCAN, with guessed springs for new bonds. Those that a local mode needs were then calculated, by further moves along it, until at least 95% of it lay along calculated moves. That analysis is by our own code. To compare methods, the screened hybrid HSE06 and the GGAs PBEsol and RPBE were each set to relax the defect in that cell, and to move one light atom there along its stiffest axis. All keep that one lattice. Each method's own would change its values. There is no dispersion term, spin–orbit coupling, temperature or zero-point expansion of the lattice.", "lab_check": "For modes of heavier atoms, r²SCAN passed a check against 45 measured lines in semiconductors, with none in an oxide. It found no mode for one. Its harmonic values of the rest were 2.0% off on average and 9% at worst, and its changes between defects in one host were 8% off, with the right sign in 269 of the 270 that were over 3%. HSE06 was about 2% off, and PBEsol and RPBE 3 to 4% too low. Over both H and heavier atoms, 45 isotope shifts were 4.6% off. Most of the measured lines were read in abstracts, reviews and tables, and no mode in a gap of the host's bands was among them.", "known_error": "In 95 defects in oxides, nitrides and other crystals with wide gaps, a cell of about twice this size changed local modes by 0.5% on average and 2.6% at most, but for one that relaxed otherwise. A 2×2×2 k-mesh changed those of about 120 defects by 0.2% on average and 3% at most. Harder PAW files at 950 eV changed 115 defects' modes by 0.5% on average and 7% at most. Moving every atom changed three defects' by at most 0.2%. A mode near a band's edge can count as local in one cell and not in another, and one can be missed if it's weakly localised, above all in a gap, or if it lies mostly on a displaced neighbour. Under 1,000 cm⁻¹ HSE06's values, which come from its forces, are now and then rough. ", "definitions": "A local mode here lies outside the perfect crystal's phonon bands (over 1% above their top, or in a gap and 2.5% clear of them), and has at least 30% of its kinetic energy on the light atoms and their neighbours. The defect's other atoms may have modes of their own, which are given apart, and only where they were calculated and lie over 2% above the bands. The point group is that of the atoms within about 3 Å of the defect, to 0.05 Å. Modes that it makes degenerate are given as one, at their mean, since the cell's shape and its k-points can split them, and can lower the point group too. Wavenumbers are harmonic unless they're called anharmonic, and are for each element's commonest isotope. Whether a mode shows in infrared absorption or Raman scattering isn't calculated. A light atom's force constants and own wavenumbers are with every other atom held, along its three principal axes, and aren't lines of a spectrum. Its quartiles are those of the wavenumbers among which its kinetic energy along that axis is shared once all atoms move. Inside the host's bands these are rough, since they rest mostly on the perfect crystal's force constants, and are no sharp lines. A small v is a vacancy.", "notes": ["PBEsol has no values, as by our test it relaxed to another structure, or put the unpaired electrons elsewhere.", "RPBE has no values, as by our test it relaxed to another structure, or put the unpaired electrons elsewhere."], "structure_in_r²SCAN": {"shape": "One Ga lies on a 4-fold site of Si, with 3 C at 1.93 to 1.94 Å and 1 F at 2.34 Å. One F lies on a 4-fold site of C, with 2 Si at 1.86 to 2.11 Å and 1 Ga at 2.34 Å. Those two atoms are 2.34 Å apart.", "point_group": "C1", "atoms_Å": {"F#1": "0.000 0.000 0.000", "Si#2": "1.459 0.992 0.591", "Si#3": "-0.229 -2.002 0.620", "Ga#4": "-2.000 1.042 0.611"}, "largest_force_left_eV/Å": 0.01}, "electrons_in_r²SCAN": {"net_spin_μB": 0, "least_gap_within_one_spin_at_the_k_point_eV": 2.2, "energies_of_other_net_spins_above_it_unrelaxed_eV": {"2 μB": 2.2}}, "top_of_the_host's_phonon_bands_in_r²SCAN": "956 cm⁻¹, from the force constants of a perfect cell of 160 sites. Those lack the long-range field of the longest longitudinal optical waves, which may lie higher, or in a gap. Without that field a gap among the optical bands can also close, and a mode in it then isn't listed.", "local_modes": "In r²SCAN none was found about F#1, whose motion is shared among the host's own modes, or only weakly localised.", "light_atoms_in_r²SCAN": [{"atom": "F#1", "neighbours_Å": {"Si#2": 1.86, "Si#3": 2.108}, "angle_between_them_°": 120, "principal_axes": [{"axis": "0.97 -0.08 0.23", "force_constant_eV/Å²": 6.13, "own_wavenumber_cm⁻¹": 296, "quartiles_cm⁻¹": [260, 260, 310]}, {"axis": "-0.19 0.36 0.91", "force_constant_eV/Å²": 5.07, "own_wavenumber_cm⁻¹": 269, "quartiles_cm⁻¹": [230, 240, 260]}, {"axis": "-0.15 -0.93 0.33", "force_constant_eV/Å²": 2.72, "own_wavenumber_cm⁻¹": 197, "quartiles_cm⁻¹": [100, 100, 220]}]}], "own_wavenumber_of_F#1_along_its_stiffest_axis": {"by_method_cm⁻¹": {"r²SCAN": 296, "HSE06": 299}, "methods'_range_as_%_of_their_mean": 0.9}, "bonds_by_method_Å": {"F#1–Si#2": {"r²SCAN": 1.86, "HSE06": 1.857}}, "host_crystal": {"primitive_cell_Å": ["3.0779 0.0000 0.0000", "-1.5390 2.6655 0.0000", "0.0000 0.0000 10.0772"], "supercell_matrices": {"96 sites": [[4, 2, 0], [-2, 2, 0], [1, 2, 1]]}}, "run_times": ["r²SCAN relaxation, force constants and local modes, in VASP, in the small cell (96 atoms): 526 s on 16 vCPUs (AMD EPYC).", "HSE06 relaxation and displacements, in VASP, in the small cell (96 atoms): 793 s on 32 vCPUs (Intel Xeon).", "PBEsol relaxation and displacements, in VASP, in the small cell (96 atoms): 398 s on 16 vCPUs (AMD EPYC).", "RPBE relaxation and displacements, in VASP, in the small cell (96 atoms): 478 s on 16 vCPUs (AMD EPYC).", "r²SCAN single point at another spin, in VASP, in the small cell (96 atoms): 146 s on 16 vCPUs (AMD EPYC)."]}